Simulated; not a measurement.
{"film": "amorphous In₂O₃", "defect": "an oxygen vacancy", "series": "Oxygen vacancies in amorphous In₂O₃, from site to site", "method": "Plane-wave PAW DFT in our DFT code, at the one k-point (¼, ¼, ¼) and at the film's own fixed lattice. r²SCAN found the structures, with the middle of a smooth cutoff at 330 eV in the searches and then at 540 eV. HSE06, DD-PBE0 and HISS are single points at those structures, at 510 eV. DD-PBE0 has 1/ε∞ = 0.243 of exact exchange, by the film's calculated ε∞, and HISS is a double range-separated hybrid. An even number of electrons was relaxed without spin, and then tested for a lower magnetic state in r²SCAN, but in the hybrids only at saddles with a narrow gap. \"HSE06, relaxed\" is no single point, but has each structure converged again in HSE06. At each charge DFT relaxed starting structures about the site, and for a full shell that stayed there a learned potential proposed more. The lowest form at the site was taken, which needn't be the lowest in the cell. Where hops were searched, it then settled, step by step, into any lower minimum that it reaches with its electrons kept, either over less than 0.2 eV or, if that minimum is no hop away, by a way no higher than its lowest hop. Values are for the settled form unless they say otherwise. A vacancy lies at that O site of the perfect film which is left over when all O are matched to those by the least movement, so it can move while trapped electrons stay on some of the same metals. An ionised one often settles at another site, and its main level then includes that move. Annealing, which wasn't done, would let an ionised one find lower sites and the glass close up further about it, and so raise its levels. A hop moves an O or H by over 1.5 Å to another site, or changes what an H is bonded to. It keeps any trapped electrons at every minimum and saddle on its way, and in r²SCAN has a barrier back of at least 0.15 eV. Its barrier is r²SCAN's highest saddle over the start, with no zero-point energy or correction for images. Where it has several, those within 0.1 eV of that one were tested too, and some lower ones, as where its prefactor is large. Its rate adds the waiting time over any of them that lengthens the wait by a quarter or more in some method. An untested one may still be the slowest. A rate is along that one way, and counts no time in any minimum but the start. A hop's end may fall further. A single hop may be undone, so these aren't the activation energies of diffusion. Climbing-image nudged elastic bands (NEBs) ran towards the likeliest neighbouring minima. A saddle was sought at each hump, and any that converged was relaxed down both sides, until saddles, or NEBs with no hump, joined the two ends, or a few rounds had run. The lowest hops found are given, with each sort of end in turn. Rates are from harmonic transition-state theory with quantum modes and no thermal expansion, times Skodje and Truhlar's tunnelling factor for a parabolic barrier. A prefactor is one saddle's rate divided by exp(−barrier/kT), so it includes the zero-point energy, which the barrier leaves out. Every method's rate has r²SCAN's prefactor, in which any other mode within 15 cm⁻¹ of zero counts as 15. The modes are the whole cell's, at the lower cutoff. Structures and charges are r²SCAN's. In, Ga and Zn count as bonded to O within 2.65, 2.35 and 2.5 Å, and to H within 2.45, 2.2 and 2.25. A bond to O is broken or made if it passes that by 0.15 Å on both sides. Coordinates are in Å from the O, the vacant site, the H or the middle of two H.", "film's_making": "The film is modelled by 7 cubic, periodic and stoichiometric cells of 180 atoms, with no surface and no hydrogen of their own. A learned potential cooled each from a melt, at 30 K/ps from 1,900 to 700 K, at no pressure. Most compositions were cooled more slowly, but those like this one then tend to crystallise. 5 more of this film's cells were dropped for beginning to crystallise. r²SCAN relaxed the cells to zero pressure, though a cube keeps a shear stress of about 1 GPa, and aged them: it put a vacancy (neutral, and +2) or a proton at each O, or a hydride beside each metal atom, relaxed, undid that and relaxed again, and kept any form that was over 0.04 eV lower with no O–O or metal–metal bond. A wider search can still find lower ones. A sputtered or ALD film isn't made so, and its structure may differ.", "known_errors": "At 34 sites r²SCAN's search was repeated with twice the effort and another seed. Of their 50 lowest barriers, 37 stayed within 0.05 eV. The rest moved by a median of 24%, and three several-fold, mostly as the defect began in another form. At the full cutoff and with opposite finite differences, 12 hops' r²SCAN prefactors moved by 0.08 of a decade (root mean square; 20%), but the harmonic approximation itself wasn't tested. Converged again in cells eight times as large, in r²SCAN at the lower cutoff, 61 barriers moved by 0.10 eV (root mean square; 12% of their mean), and most where the defect rearranges the film widely. Nine more had saddles whose filled level lay over r²SCAN's conduction edge or within 0.3 eV of it, and at least four of those ionised. Even with their electrons kept at the defect, the nine fell by 25% on average (17% in HSE06 at those structures), and two by over 75%. At the same structures, 31 r²SCAN barriers differed in VASP by 0.05 eV (root mean square; 6%). Against the RPA at the same structures, 36 barriers of defects with H were on average 12% lower in r²SCAN, and 7 to 8% in HSE06 and DD-PBE0, while HISS's scattered by 12%. For 24 of bare vacancies, the root mean square difference was 5% in HSE06 and DD-PBE0, 10% in r²SCAN and 14% in HISS. ", "lab_check": "We found no measured barrier or rate that is known to be this defect's, so these values are unchecked. Models of films' anneals and transistors' drift that were built on like calculations have missed their tests against measurements.", "cell": {"atoms": "In72 O108", "side_Å": 13.59, "film's_density_g/cm³": 6.77}, "site": "cell 7, site 78 (In4), an O that was chosen at random, apart from its cell's others", "charges": [{"charge": "+2", "start": {"vacant_O_site_in_the_perfect_film": {"its_metals_(and_how_many_O_each_has)": "In at 2.16 Å (5 O), In at 2.18 Å (6 O), In at 2.18 Å (6 O), In at 2.34 Å (6 O)", "Bader_charge_e": -1.3, "electron's_potential_energy_over_the_mean_at_O_eV": 0.06}}, "search": "12 relaxations at neighbouring places, 19 NEBs and 18 saddles", "hops": [{"hop": "the vacancy moves", "saddles_on_the_way": 1, "film's_change": {"furthest_move": "O by 2.55 Å", "move_over_0.5_Å": "5 O and 1 In", "bonds_broken": "5 In–O", "bonds_made": "7 In–O"}, "saddle": {"its_unstable_mode_moves_most": "O", "moving_O's_metals": "In at 2.16 Å (5 O), In at 2.32 Å (6 O), In at 2.48 Å (6 O), In at 2.56 Å (5 O)", "atoms_within_3.5_Å_of_the_moving_O_xyz": "O 0.00 0.00 0.00; In -0.92 -0.23 -1.94; In 1.32 1.67 0.90; In -2.00 1.30 0.69; In 0.89 -2.41 -0.06; O -0.47 1.73 2.00; O 0.37 -2.00 -2.05; In -0.40 -0.41 2.85; O -2.27 -0.58 1.83; O -2.84 0.53 -1.05; O 0.09 1.14 -3.07; O 3.13 0.62 0.78; O 1.58 0.36 2.99", "imaginary_wavenumber_cm⁻¹": 76}, "end": {"metals_about_the_emptied_site": "In3"}, "end_over_the_start_eV": {"r²SCAN": -0.64, "HSE06": -0.87, "DD-PBE0": -0.85, "HISS": -1.14, "HSE06, relaxed": -0.83}, "barrier_eV": {"r²SCAN": 0.21, "HSE06": 0.17, "DD-PBE0": 0.17, "HISS": 0.14, "HSE06, relaxed": 0.19}, "barrier's_range_across_methods": {"eV": 0.07, "percent_of_their_mean": 40}, "zero-point_change_eV": 0.0, "rates": {"100 °C": {"prefactor_THz": 12.0, "log10_of_the_rate_per_second": {"r²SCAN": 10.2, "HSE06": 10.8, "DD-PBE0": 10.7, "HISS": 11.2, "HSE06, relaxed": 10.5}, "range_in_decades": 1.0}, "250 °C": {"prefactor_THz": 13.0, "log10_of_the_rate_per_second": {"r²SCAN": 11.1, "HSE06": 11.4, "DD-PBE0": 11.4, "HISS": 11.7, "HSE06, relaxed": 11.3}, "range_in_decades": 0.7}, "400 °C": {"prefactor_THz": 13.0, "log10_of_the_rate_per_second": {"r²SCAN": 11.5, "HSE06": 11.8, "DD-PBE0": 11.8, "HISS": 12.1, "HSE06, relaxed": 11.7}, "range_in_decades": 0.5}}}, {"hop": "the vacancy moves", "saddles_on_the_way": 1, "film's_change": {"furthest_move": "O by 1.57 Å", "move_over_0.5_Å": "1 O", "bonds_broken": "1 In–O", "bonds_made": "1 In–O"}, "saddle": {"its_unstable_mode_moves_most": "O", "moving_O's_metals": "In at 2.02 Å (4 O), In at 2.03 Å (5 O)", "atoms_within_3.5_Å_of_the_moving_O_xyz": "O 0.00 0.00 0.00; In 1.60 1.01 -0.69; In -0.97 -1.78 0.03; In -0.78 1.05 -2.63; In 1.33 0.73 2.58; O 0.56 2.47 -1.72; O 2.38 1.72 1.03; O -2.91 -0.90 0.78; O -2.47 1.38 -1.50; O -0.54 -2.46 2.04; In -2.20 -0.11 2.54; O -1.83 -2.32 -1.78", "imaginary_wavenumber_cm⁻¹": 155}, "end": {"metals_about_the_emptied_site": "In4"}, "end_over_the_start_eV": {"r²SCAN": 0.25, "HSE06": 0.33, "DD-PBE0": 0.33, "HISS": 0.42, "HSE06, relaxed": 0.31}, "barrier_eV": {"r²SCAN": 0.51, "HSE06": 0.56, "DD-PBE0": 0.56, "HISS": 0.62, "HSE06, relaxed": 0.54}, "barrier's_range_across_methods": {"eV": 0.12, "percent_of_their_mean": 21}, "zero-point_change_eV": -0.02, "rates": {"100 °C": {"prefactor_THz": 27.0, "log10_of_the_rate_per_second": {"r²SCAN": 6.6, "HSE06": 5.9, "DD-PBE0": 5.9, "HISS": 5.0, "HSE06, relaxed": 6.2}, "range_in_decades": 1.6}, "250 °C": {"prefactor_THz": 26.0, "log10_of_the_rate_per_second": {"r²SCAN": 8.5, "HSE06": 8.0, "DD-PBE0": 8.0, "HISS": 7.4, "HSE06, relaxed": 8.2}, "range_in_decades": 1.1}, "400 °C": {"prefactor_THz": 26.0, "log10_of_the_rate_per_second": {"r²SCAN": 9.6, "HSE06": 9.2, "DD-PBE0": 9.2, "HISS": 8.7, "HSE06, relaxed": 9.4}, "range_in_decades": 0.9}}}, {"hop": "the vacancy moves", "saddles_on_the_way": 2, "film's_change": {"furthest_move": "O by 2.53 Å", "move_over_0.5_Å": "5 O and 3 In", "bonds_broken": "6 In–O", "bonds_made": "7 In–O"}, "saddle": {"its_unstable_mode_moves_most": "O", "moving_O's_metals": "In at 2.02 Å (4 O), In at 2.10 Å (4 O)", "atoms_within_3.5_Å_of_the_moving_O_xyz": "O 0.00 0.00 0.00; In 0.55 -1.38 -1.37; In -0.85 1.00 1.64; In -2.48 0.83 -0.86; In 2.53 0.94 0.69; O -1.57 2.39 0.35; O 1.73 2.63 -0.21; O -1.55 0.51 -2.73; O 1.68 -2.70 -0.30; O 0.64 1.37 2.94; O -1.84 -0.25 2.94", "imaginary_wavenumber_cm⁻¹": 181}, "end": {"metals_about_the_emptied_site": "In3"}, "end_over_the_start_eV": {"r²SCAN": 0.27, "HSE06": 0.39, "DD-PBE0": 0.39, "HISS": 0.55, "HSE06, relaxed": 0.43}, "barrier_eV": {"r²SCAN": 0.92, "HSE06": 1.04, "DD-PBE0": 1.04, "HISS": 1.16, "HSE06, relaxed": 1.05}, "barrier's_range_across_methods": {"eV": 0.24, "percent_of_their_mean": 23}, "zero-point_change_eV": -0.03, "rates": {"100 °C": {"prefactor_THz": 8.0, "log10_of_the_rate_per_second": {"r²SCAN": 0.5, "HSE06": -1.2, "DD-PBE0": -1.1, "HISS": -2.7, "HSE06, relaxed": -1.2}, "range_in_decades": 3.2}, "250 °C": {"prefactor_THz": 7.3, "log10_of_the_rate_per_second": {"r²SCAN": 4.0, "HSE06": 2.8, "DD-PBE0": 2.8, "HISS": 1.7, "HSE06, relaxed": 2.8}, "range_in_decades": 2.3}, "400 °C": {"prefactor_THz": 7.0, "log10_of_the_rate_per_second": {"r²SCAN": 6.0, "HSE06": 5.0, "DD-PBE0": 5.1, "HISS": 4.2, "HSE06, relaxed": 5.0}, "range_in_decades": 1.8}}}]}, {"charge": "0", "start": {"vacant_O_site_in_the_perfect_film": {"its_metals_(and_how_many_O_each_has)": "In at 2.16 Å (5 O), In at 2.18 Å (6 O), In at 2.18 Å (6 O), In at 2.34 Å (6 O)", "Bader_charge_e": -1.3, "electron's_potential_energy_over_the_mean_at_O_eV": 0.06}, "trapped_electrons": {"of_the_highest_filled_level": "In with 4 O has 14% (and gains 0.49 e), In with 4 O has 12% (and gains 0.45 e)", "closest_of_those_metals": "In–In at 2.88 Å, against 3.11 in the perfect film"}}, "search": "13 relaxations at neighbouring places, 12 NEBs and 9 saddles", "ionising": "It can give electrons to the conduction band. In r²SCAN the lowest such way found has its top 0.58 eV over the start. That is only an upper bound, and has no rate, since the band lies well over its true edge at this k-point.", "hops": "None with a converged saddle and its electrons trapped all the way was found within about 3.5 eV, which doesn't show that there is none."}], "note_on_the_runs": "A run of rough relaxations has up to four, with the time of all and the steps of the longest.", "run_times": ["rough r²SCAN relaxations of a search, in our DFT code, 3 runs (179 atoms): 326 to 512 s each on 8 vCPUs (AMD EPYC).", "rough r²SCAN bands, with their saddles and descents, in our DFT code, 31 runs (179 atoms): 105 to 3,584 s each on 8 vCPUs (AMD EPYC, Intel Xeon).", "r²SCAN saddle search and single point, in our DFT code, 3 runs (179 atoms): 344 to 399 s each on 8 vCPUs (AMD EPYC).", "single points in HSE06, DD-PBE0, HISS, with the search for lower states, in our DFT code, 6 runs (179 atoms): 38 to 58 s each on one H200.", "HSE06 saddle search and single point, in our DFT code, 3 runs (179 atoms): 42 to 58 s each on one H200.", "r²SCAN relaxation and single point, in our DFT code, 4 runs (179 atoms): 263 to 426 s each on 8 vCPUs (AMD EPYC, AMD EPYC 9755, Intel Xeon).", "HSE06 relaxation and single point, in our DFT code, 3 runs (179 atoms): 20 to 22 s each on one H200.", "the whole cell's rough r²SCAN force constants, by finite differences, in our DFT code, 4 runs (179 atoms): 212 to 232 s each on one H200.", "rough r²SCAN relaxations of a search, in our DFT code, 4 runs (179 atoms): 63 to 984 s each on 4 vCPUs (AMD EPYC, Intel Xeon)."]}